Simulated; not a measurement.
{"film": "amorphous In–Ga–Zn oxide (In:Ga:Zn = 2:1:2)", "defect": "an added N₂ molecule", "series": "N₂ molecules in amorphous In–Ga–Zn oxide (In:Ga:Zn = 2:1:2), from site to site", "method": "Plane-wave PAW DFT in our DFT code, at the one k-point (¼, ¼, ¼) and at the film's own fixed lattice. r²SCAN found the structures, with the middle of a smooth cutoff at 330 eV in the searches and then at 540 eV. HSE06, DD-PBE0 and HISS are single points at those structures, at 510 eV. DD-PBE0 has 1/ε∞ = 0.265 of exact exchange, by the film's calculated ε∞, and HISS is a double range-separated hybrid. An even number of electrons was relaxed without spin, and then tested for a lower magnetic state in r²SCAN, but not in the hybrids. \"HSE06, relaxed\" is no single point, but has each structure converged again in HSE06. At each charge DFT relaxed starting structures about the site. Where a first round of those gave a form of the wanted sort, with an even number of electrons, a learned potential proposed more. The lowest form of that sort was taken, which needn't be the lowest in the cell. Where hops were searched, it then settled, step by step, into any lower minimum that it reaches with its charge kept, either over less than 0.2 eV or, if that minimum is no hop away, by a way no higher than its lowest hop. The film wasn't annealed about it. Only whole, neutral N₂ was searched. The first starts lay within about 3.5 Å of the chosen O, and were followed wherever they relaxed to. No dispersion correction was added, which would lower a molecule's energy in the film. Its turning and rattling are treated as harmonic vibrations, which is crude in a wide void. A formation energy counts from the free molecule at rest. The edges are from a 2×2×2 mesh through Γ. Electrons that spread over more than a quarter of the atoms are the band's, and give no value. Atoms' charges and spins, lengths and harmonic wavenumbers are r²SCAN's, the last with all but the defect's own atoms held. A free energy adds the ideal gases, those atoms' modes and an O₂'s spin states, less the chosen O's three modes for each O of the film that those atoms include or replace, and no other change in the film's vibrations or edges. To see whether the glass itself had relaxed, each of r²SCAN's forms was undone and relaxed, which can miss a gain. A form one hop away wasn't, and may include one. It's the end of a hop that was recorded, and others may end lower. In, Ga and Zn count as bonded to O, F or N within 2.65, 2.35 and 2.5 Å, and to Cl within 0.35 more. Two anions are bonded within 2.1 Å, or 2.3 with Cl. A metal's count of O leaves out an added O₂. Its bond to O is broken or made if it passes that length by 0.15 Å on both sides. Coordinates are in Å from the middle of the defect's anions, or from the O that has most of a lone hole, as are a form's distances to the chosen site and to other forms. The film's change leaves out any atom that is added or taken out, with its bonds.", "film's_making": "The film is modelled by 7 cubic, periodic and stoichiometric cells of 161 atoms, with no surface and no hydrogen of their own. A learned potential cooled each from a melt, at 10 K/ps from 1,900 to 700 K, at no pressure. 1 more of this film's cells was dropped for beginning to crystallise. r²SCAN relaxed the cells to zero pressure, though a cube keeps a shear stress of about 1 GPa, and aged them: it put a vacancy (neutral, and +2) or a proton at each O, or a hydride beside each metal atom, relaxed, undid that and relaxed again, and kept any form that was over 0.04 eV lower with no O–O or metal–metal bond. A wider search can still find lower ones. A sputtered or ALD film isn't made so, and its structure may differ.", "known_errors": "At 30 sites of ten such defects in three compositions, r²SCAN's search was repeated with up to twice the starts and other random shakes. Of their 55 forms, 51 kept their energy within 0.05 eV. The other four differed by 0.3 to 0.5 eV (20 to 35% of r²SCAN's mean gap), two each way, so a search can miss a lower form. In cells four times as large, relaxed again in r²SCAN at the lower cutoff and with no new search, 55 formation energies moved by 0.13 eV, and 39 levels by 0.12 (root mean squares; both about 9% of that gap). Those of charged added O, of two holes and of two trapped electrons moved by up to 0.5. At the same structures, 16 r²SCAN levels differed in VASP by 0.04 eV, and 47 formation energies by 0.08 (root mean squares; 3 and 6% of that gap).", "lab_check": "No energy or level of this defect in an amorphous film was compared with a measurement, so those and their trends with composition are unchecked.", "cell": {"atoms": "In28 Ga14 Zn28 O91", "side_Å": 12.62, "film's_density_g/cm³": 6.03}, "site": "cell 3, site 156, an O that was chosen beside its cell's widest void", "cell's_gap_eV": {"r²SCAN": 1.2, "HSE06": 2.32, "DD-PBE0": 3.15, "HISS": 3.23, "HSE06, relaxed": 2.36}, "charges": [{"charge": "0", "starting_structures": "27", "it_is": "an N₂ molecule", "bonds": ["N–N at 1.095 Å"], "its_anions": [{"atom": "N", "its_metals_(and_how_many_O_each_has)": "none", "Bader_charge_e": 0.01}, {"atom": "N", "its_metals_(and_how_many_O_each_has)": "none", "Bader_charge_e": -0.1}], "from_the_chosen_site_Å": 1.74, "film's_change": {"furthest_move": "Zn by 1.33 Å", "move_over_0.5_Å": "2 Zn, 5 O and 1 In", "bonds_broken": "2 In–O and 3 Zn–O", "bonds_made": "3 In–O and 1 Zn–O"}, "atoms_within_3.5_Å_xyz": "N 0.50 -0.15 -0.16; N -0.50 0.15 0.16; O 0.87 1.55 2.01; O 0.28 -0.87 -2.68; Zn 2.04 0.14 1.99; O -2.36 -1.40 -1.19; O -1.27 -2.25 1.56; O -1.20 1.90 -2.06; O 1.55 -2.68 0.00; Zn -2.51 0.42 -1.82; In -1.51 2.75 -0.19; Ga -2.71 -1.79 0.53; O 2.29 1.30 -2.11", "its_own_atoms'_wavenumbers_cm⁻¹": [2380, 222, 213, 201, 158, 118], "formation_energy_eV": {"r²SCAN": 1.11, "HSE06": 1.47, "DD-PBE0": 1.43, "HISS": 1.18, "HSE06, relaxed": 1.47}, "to_add_for_a_free_energy_eV": {"against": "1 bar of N₂"}}], "notes": ["At charge 0, this is the form into which it settled while its hops were searched, 0.18 eV under the first search's lowest in r²SCAN.", "At charge 0, the film doesn't go back once the defect is undone, but in r²SCAN stays 0.47 eV over where it began."], "note_on_the_runs": "A run of rough relaxations has up to four, with the time of all and the steps of the longest.", "run_times": ["rough r²SCAN relaxations of a search, in our DFT code, 9 runs (161 to 163 atoms): 121 to 954 s each on 4 vCPUs (AMD EPYC, Intel Xeon).", "relaxations with a learned potential, and not DFT (163 atoms): 9 s on one shared H100.", "r²SCAN relaxation and single point, in our DFT code, 5 runs (161 to 163 atoms): 168 to 404 s each on 8 vCPUs (AMD EPYC, Intel Xeon).", "single points in HSE06, DD-PBE0, HISS, with the search for lower states, in our DFT code, 2 runs (163 atoms): 42 to 56 s each on one H100.", "HSE06 relaxation and single point, in our DFT code, 2 runs (163 atoms): 23 to 26 s each on one H100.", "r²SCAN force constants by finite differences, in our DFT code, 3 runs (161 to 163 atoms): 245 to 465 s each on 8 vCPUs (AMD EPYC, Intel Xeon).", "the molecule N₂ in each method, with its modes, in our DFT code (2 atoms): 119 s on 8 vCPUs (AMD EPYC).", "rough r²SCAN relaxations of a search, in our DFT code (161 atoms): 42 s on 8 vCPUs (AMD EPYC).", "single points in HSE06, DD-PBE0, HISS, with the search for lower states, in our DFT code (161 atoms): 58 s on one H200.", "HSE06 relaxation and single point, in our DFT code (161 atoms): 19 s on one H200.", "single points in r²SCAN, HSE06, DD-PBE0, HISS, with the search for lower states, in our DFT code (161 atoms): 119 s on one H200.", "single points in HSE06, with the search for lower states, in our DFT code (161 atoms): 34 s on one H200."]}